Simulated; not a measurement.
{"material": "P-31m BaSb₂O₆(11-20) on Pbcm PbO(100)", "family": "junctions of semiconductors and insulators", "design": {"substrate": "PbO", "film": "BaSb2O6", "fit": 1}, "method": "One abrupt interface between two stoichiometric slabs in vacuum, at 0 K, with the film strained to the substrate. Indices are on the axes of each space group's standard setting. Each crystal was relaxed beforehand in r²SCAN+rVV10 in VASP. The learned potential PET-MAD ranked its faces and endings, and with D3 chose the arrangement, and but for magnetic metals and some other magnets set the film's thinning and inner displacements and each slab's far face, which DFT holds as they are. r²SCAN+rVV10 in our DFT code (PAW, 480 eV, dipole correction) relaxed up to 6 Å on each side of the interface, and the same atoms of each slab alone, for up to three pairs of endings. The values are those of the pair with the highest work of separation less the cost of its two cuts, which is the potential's less what the bare slabs gain in DFT. Band edges are those of the unstrained bulk crystals in HSE06, plus any spin–orbit shift from r²SCAN in VASP, lined up by the atoms' potentials in each slab's middle, and followed to the interface along any field there.", "check_against_measurements": {"summary": "The valence offsets were compared with published measurements on 103 pairs, whatever face was measured, and the conduction offsets on 40, many of them derived from measured gaps. They were 0.91 and 0.93 eV off (root mean square). Half of the valence offsets were within 0.38 eV, but 19 missed by over 1 eV, and the worst by 3.9 eV. Sorted afterwards, those with a face that is said to be made neutral by a partly filled plane, or with a warning of a field, did no better than predicting no change, and those with a gap of over 6 eV were about 1.2 eV off. The work and the dipole are unchecked. About a fifth of the library was added after this comparison: most of its magnets, ordered alloys and semimetals, every crystal of over 24 atoms, and those with Pr, Nd or a noble gas.", "properties": {"valence offset": {"bar": "missed, with a mean error in a change of 0.92 eV, against a bar of 0.35 and 1.76 for predicting no change", "least_change_taken_as_resolved": "0.95 eV"}, "conduction offset": {"bar": "missed, with a mean error in a change of 0.70 eV, against a bar of 0.35 and 1.42 for predicting no change", "least_change_taken_as_resolved": "0.95 eV"}}}, "warnings": ["Nothing tests how far the two crystals would react in time, or whether this interface could be grown. Other faces, endings or oxygen contents can give very different values."], "substrate": {"formula": "PbO", "space_group": "Pbcm", "lattice_lengths_A": [5.915, 5.502, 4.724], "face": "(100)", "cells_in_the_ending": 1, "outer_planes_before_relaxing": "Pb₂, O₂ at 0.6 Å, O₂ at 2.2 Å, Pb₂ at 2.7 Å", "on_the_relaxed_bare_face": "each element's outermost atom lies at a depth of 0.0 Å for Pb and 0.6 Å for O", "hse06_gap_eV": 2.9, "r2scan_rvv10_gap_without_spin_orbit_coupling_eV": 2.45, "spin_orbit_coupling_included": true, "bare_ionisation_energy_eV": 5.44, "bare_electron_affinity_eV": 2.54}, "film": {"formula": "BaSb2O6", "space_group": "P-31m", "lattice_lengths_A": [5.313, 5.313, 5.758], "face": "(11-20)", "cells_in_the_ending": 1, "outer_planes_before_relaxing": "O₂, O at 0.4 Å, BaSb₂ at 1.0 Å, O at 1.6 Å", "on_the_relaxed_bare_face": "each element's outermost atom lies at a depth of 0.0 Å for O, 1.0 Å for Ba and 1.2 Å for Sb", "note": "The lattice lengths are the unstrained crystal's, and the bare levels the strained film's.", "hse06_gap_eV": 4.87, "r2scan_rvv10_gap_without_spin_orbit_coupling_eV": 3.77, "spin_orbit_coupling_included": true, "bare_ionisation_energy_eV": 8.56, "bare_electron_affinity_eV": 3.7}, "fit": "1 cell of BaSb₂O₆(11-20) on 2 of PbO(100), with [0001] along [010], in 52.0 Å² and 127 atoms; the film is strained by +2.7% and −4.5% in the plane and +0.0% along its normal", "values": {"valence_offset_eV": -2.96, "conduction_offset_eV": -0.99, "work_of_separation_J_per_m2": 0.4, "shortest_distance_across_A": 2.87, "interface_dipole_eV": 0.16, "alignment": "staggered (type II), with the lower conduction edge in BaSb₂O₆ and the higher valence edge in PbO"}, "standard_errors": {}, "definitions": {"valence_offset_eV": "The film's valence edge less the substrate's.", "conduction_offset_eV": "The film's conduction edge less the substrate's.", "work_of_separation_J_per_m2": "The energy to part the interface into two relaxed slabs, with the film still strained.", "shortest_distance_across_A": "The shortest distance between an atom of the substrate and one of the film.", "interface_dipole_eV": "How far joining raises the film's levels against the substrate's, from where a common vacuum level puts them."}, "search": ["the learned potential PET-MAD, with D3's dispersion, relaxed 32 placings, and has a work of separation of 0.46 J/m² for this one", "PbO ends, before relaxing and in one cell of its face, in Pb₂, O₂ at 0.6 Å, O₂ at 2.2 Å, Pb₂ at 2.7 Å", "BaSb₂O₆ ends, before relaxing and in one cell of its face, in O₂, O at 0.4 Å, BaSb₂ at 1.0 Å, O at 1.6 Å"], "other_endings": [], "bonding": "shortest distance across 2.87 Å (O–Pb, the film's atom first); contacts within 1.17 times their covalent radii and 0.7 Å of both atoms' shortest: none", "structure": {"cell_A": [[0.0, 5.502, 0.0], [-9.448, 0.0, 0.0], [0.0, 0.0, 56.0]], "symbols": "Pb Pb O O O O Pb Pb Pb Pb O O O O Pb Pb Pb Pb O O O O Pb Pb Pb Pb O O O O Pb Pb Pb Pb O O O O Pb Pb Pb Pb O O O O Pb Pb Pb Pb O O O O Pb Pb Pb Pb O O O O Pb Pb O O O Ba Sb Sb O O O O O O Ba Sb Sb O O O O O O Ba Sb Sb O O O O O O Ba Sb Sb O O O O O O Ba Sb Sb O O O O O O Ba Sb Sb O O O O O O Ba Sb Sb O O O", "substrate_atoms": 64, "positions_from_the_learned_potential_A": [[-1.17, 2.79, 7.49], [-3.53, 5.42, 7.49], [-1.17, 4.98, 8.05], [-3.53, 3.23, 8.05], [-3.53, 0.49, 9.64], [-1.17, 2.22, 9.65], [-3.53, 2.67, 10.21], [-1.17, 0.04, 10.21], [-1.18, 2.81, 13.42], [-3.54, 5.44, 13.42], [-1.18, 5.0, 13.99], [-3.54, 3.25, 13.99], [-3.54, 0.5, 15.58], [-1.18, 2.25, 15.58], [-3.54, 2.69, 16.15], [-1.18, 0.06, 16.15], [-1.18, 2.81, 19.33], [-3.54, 5.44, 19.33], [-1.18, 5.0, 19.9], [-3.54, 3.25, 19.9], [-3.54, 0.5, 21.5], [-1.18, 2.25, 21.5], [-3.54, 2.69, 22.07], [-1.18, 0.06, 22.07], [-1.24, 2.81, 25.3], [-3.55, 5.48, 25.36], [-1.18, 4.99, 25.86], [-3.54, 3.28, 25.83], [-3.53, 0.52, 27.53], [-1.17, 2.25, 27.44], [-3.61, 2.72, 28.04], [-1.19, 0.07, 28.07], [-5.89, 2.79, 7.49], [-8.25, 5.42, 7.49], [-5.89, 4.98, 8.05], [-8.25, 3.23, 8.05], [-8.26, 0.49, 9.64], [-5.89, 2.22, 9.65], [-8.25, 2.67, 10.21], [-5.89, 0.04, 10.21], [-5.9, 2.81, 13.42], [-8.27, 5.44, 13.42], [-5.9, 5.0, 13.99], [-8.27, 3.25, 13.99], [-8.27, 0.5, 15.58], [-5.9, 2.25, 15.58], [-8.27, 2.69, 16.15], [-5.9, 0.06, 16.15], [-5.9, 2.81, 19.33], [-8.27, 5.44, 19.33], [-5.9, 5.0, 19.9], [-8.27, 3.25, 19.9], [-8.27, 0.5, 21.5], [-5.9, 2.25, 21.5], [-8.27, 2.69, 22.07], [-5.9, 0.06, 22.07], [-5.9, 2.82, 25.23], [-8.32, 5.45, 25.27], [-5.91, 5.0, 25.8], [-8.25, 3.27, 25.8], [-8.26, 0.52, 27.41], [-5.91, 2.21, 27.34], [-8.26, 2.71, 27.94], [-5.99, 0.05, 27.98], [-2.21, 3.75, 48.51], [-5.98, 3.75, 48.51], [-8.82, 4.33, 47.63], [-4.09, 5.35, 47.52], [-7.26, 3.11, 47.34], [-0.92, 3.11, 47.34], [-8.82, 1.84, 47.21], [-6.07, 1.71, 46.42], [-2.11, 1.71, 46.42], [-6.93, 3.98, 45.62], [-1.26, 3.98, 45.62], [-4.09, 3.83, 45.37], [-8.82, 0.13, 44.88], [-2.53, 2.72, 44.74], [-5.66, 2.72, 44.74], [-4.1, 1.58, 44.21], [-1.22, 1.6, 43.71], [-6.96, 1.61, 43.71], [-2.26, 3.83, 43.09], [-5.94, 3.84, 43.1], [-8.82, 3.83, 42.66], [-4.09, 5.47, 42.07], [-7.25, 2.72, 42.08], [-0.93, 2.72, 42.08], [-8.81, 1.61, 41.49], [-5.92, 1.62, 41.06], [-2.24, 1.61, 41.05], [-6.99, 3.83, 40.44], [-1.22, 3.84, 40.45], [-4.1, 3.83, 40.0], [-8.81, 5.47, 39.42], [-2.53, 2.72, 39.42], [-5.66, 2.72, 39.42], [-4.09, 1.61, 38.84], [-1.2, 1.62, 38.4], [-6.97, 1.61, 38.4], [-2.26, 3.83, 37.78], [-5.94, 3.84, 37.79], [-8.82, 3.83, 37.35], [-4.09, 5.47, 36.76], [-7.25, 2.72, 36.77], [-0.93, 2.72, 36.77], [-8.81, 1.61, 36.18], [-5.85, 1.69, 35.75], [-2.33, 1.68, 35.76], [-6.98, 3.85, 35.12], [-1.2, 3.84, 35.1], [-4.09, 3.95, 34.53], [-8.8, 5.35, 34.01], [-2.54, 2.76, 34.1], [-5.65, 2.77, 34.1], [-4.09, 1.67, 33.44], [-1.25, 1.49, 33.23], [-6.93, 1.52, 33.21], [-2.12, 3.75, 32.38], [-6.08, 3.79, 32.41], [-8.83, 3.64, 31.67], [-4.09, 5.5, 31.41], [-7.25, 2.39, 31.5], [-0.92, 2.35, 31.51], [-8.8, 1.16, 31.14], [-5.95, 1.72, 30.36], [-2.18, 1.63, 30.35]], "relaxed_positions_A": [[-1.17, 2.79, 7.49], [-3.53, 5.42, 7.49], [-1.17, 4.98, 8.05], [-3.53, 3.23, 8.05], [-3.53, 0.49, 9.64], [-1.17, 2.22, 9.65], [-3.53, 2.67, 10.21], [-1.17, 0.04, 10.21], [-1.18, 2.81, 13.42], [-3.54, 5.44, 13.42], [-1.18, 5.0, 13.99], [-3.54, 3.25, 13.99], [-3.54, 0.5, 15.58], [-1.18, 2.25, 15.58], [-3.54, 2.69, 16.15], [-1.18, 0.06, 16.15], [-1.18, 2.81, 19.33], [-3.54, 5.44, 19.33], [-1.18, 5.0, 19.9], [-3.54, 3.25, 19.9], [-3.54, 0.5, 21.5], [-1.18, 2.25, 21.5], [-3.54, 2.69, 22.07], [-1.18, 0.06, 22.07], [-1.22, 2.81, 25.33], [-3.53, 5.46, 25.38], [-1.18, 4.99, 25.9], [-3.55, 3.26, 25.87], [-3.53, 0.51, 27.57], [-1.15, 2.23, 27.47], [-3.6, 2.7, 28.06], [-1.17, 0.06, 28.1], [-5.89, 2.79, 7.49], [-8.25, 5.42, 7.49], [-5.89, 4.98, 8.05], [-8.25, 3.23, 8.05], [-8.26, 0.49, 9.64], [-5.89, 2.22, 9.65], [-8.25, 2.67, 10.21], [-5.89, 0.04, 10.21], [-5.9, 2.81, 13.42], [-8.27, 5.44, 13.42], [-5.9, 5.0, 13.99], [-8.27, 3.25, 13.99], [-8.27, 0.5, 15.58], [-5.9, 2.25, 15.58], [-8.27, 2.69, 16.15], [-5.9, 0.06, 16.15], [-5.9, 2.81, 19.33], [-8.27, 5.44, 19.33], [-5.9, 5.0, 19.9], [-8.27, 3.25, 19.9], [-8.27, 0.5, 21.5], [-5.9, 2.25, 21.5], [-8.27, 2.69, 22.07], [-5.9, 0.06, 22.07], [-5.89, 2.82, 25.24], [-8.31, 5.43, 25.29], [-5.92, 4.99, 25.83], [-8.26, 3.25, 25.87], [-8.26, 0.5, 27.44], [-5.92, 2.19, 27.36], [-8.24, 2.67, 27.98], [-5.98, 0.04, 28.0], [-2.2, 3.77, 48.41], [-5.97, 3.77, 48.41], [-8.81, 4.35, 47.54], [-4.09, 5.37, 47.42], [-7.26, 3.13, 47.24], [-0.92, 3.13, 47.24], [-8.81, 1.86, 47.11], [-6.07, 1.72, 46.33], [-2.11, 1.72, 46.32], [-6.92, 4.0, 45.52], [-1.25, 4.0, 45.52], [-4.09, 3.85, 45.27], [-8.81, 0.15, 44.78], [-2.53, 2.74, 44.64], [-5.65, 2.74, 44.64], [-4.09, 1.6, 44.11], [-1.22, 1.62, 43.61], [-6.96, 1.62, 43.61], [-2.26, 3.84, 43.0], [-5.94, 3.86, 43.0], [-8.81, 3.85, 42.56], [-4.08, 5.49, 41.98], [-7.25, 2.74, 41.98], [-0.92, 2.74, 41.98], [-8.8, 1.63, 41.39], [-5.91, 1.63, 40.96], [-2.24, 1.62, 40.95], [-6.98, 3.84, 40.34], [-1.21, 3.86, 40.35], [-4.09, 3.85, 39.9], [-8.81, 5.49, 39.32], [-2.52, 2.74, 39.32], [-5.65, 2.74, 39.32], [-4.08, 1.63, 38.74], [-1.19, 1.63, 38.3], [-6.96, 1.62, 38.3], [-2.26, 3.84, 37.68], [-5.94, 3.86, 37.69], [-8.81, 3.85, 37.25], [-4.08, 5.49, 36.66], [-7.25, 2.74, 36.67], [-0.92, 2.74, 36.67], [-8.8, 1.63, 36.08], [-5.85, 1.7, 35.68], [-2.33, 1.7, 35.69], [-6.96, 3.87, 35.04], [-1.21, 3.86, 35.03], [-4.09, 3.94, 34.47], [-8.79, 5.33, 33.87], [-2.54, 2.76, 34.03], [-5.65, 2.77, 34.01], [-4.09, 1.66, 33.38], [-1.24, 1.51, 33.18], [-6.95, 1.55, 33.15], [-2.11, 3.76, 32.33], [-6.07, 3.8, 32.33], [-8.82, 3.65, 31.63], [-4.07, 5.49, 31.29], [-7.25, 2.4, 31.41], [-0.9, 2.37, 31.46], [-8.8, 1.16, 31.13], [-5.92, 1.69, 30.34], [-2.18, 1.64, 30.33]], "largest_force_eV_per_A": 0.059}, "notes_on_the_results": {"warnings": ["In the slab of BaSb₂O₆, the elements' potentials have shifted from the bulk's by amounts that differ by 0.33 eV, and their mean places its edges."]}, "run_times": ["structure search with the learned potential PET-MAD and D3 (127 atoms): 274 s on 16 vCPUs (Intel Xeon).", "r²SCAN+rVV10 potentials and edges of a bulk crystal in our DFT code, 2 runs (8 to 9 atoms): 3 to 5 s each on 16 vCPUs (AMD EPYC).", "HSE06 band edges of a bulk crystal in our DFT code, 2 runs (8 to 9 atoms): 5 to 8 s each on 16 vCPUs (AMD EPYC).", "r²SCAN+rVV10 relaxation of a slab in our DFT code, 3 runs (63 to 127 atoms): 108 to 777 s each on 16 vCPUs (Intel Xeon).", "r²SCAN+rVV10 single point of a slab in our DFT code, 3 runs (63 to 127 atoms): 27 to 119 s each on 16 vCPUs (Intel Xeon)."]}